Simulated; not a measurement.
{"material": "amorphous Si₄₂Al₃₅Y₂₃ oxynitride with 11% N", "family": "silicate, aluminate and oxynitride glasses", "design": {"Al": 35, "Mg": 0, "Sr": 0, "La": 0, "Y": 23, "Sc": 0, "Ta": 0, "Ti": 0, "nitrogen": 11}, "nominal_atomic_percent": {"Si": 16.02, "Al": 13.35, "Y": 8.78, "O": 55.04, "N": 6.8}, "method": "One small cell of this glass, which a learned potential quenched from the melt. r²SCAN in the DFT code relaxed the atoms without spin, in a cell whose volume the potential had set, and HSE06 was run on the result. A gap lies between a cell's highest filled and lowest empty levels at Γ, so tail and defect states count. The formation energy is from the elements' crystals and O₂ and N₂ molecules, with no correction. The quench is many orders of magnitude faster than any real melt's, and the glass has no hydrogen or pores, so a deposited film may be denser or lighter. This composition may crystallise, unmix or lose nitrogen when it is really melted.", "check_against_measurements": "None of these values has been checked against measurements.", "atoms_in_the_cell": {"Al": 10, "N": 5, "O": 44, "Si": 13, "Y": 7}, "shows_crystalline_order": false, "formation_energy_ev_per_atom": -2.998, "r2scan_gap_ev": 4.573, "hse06_gap_ev": 5.56, "relaxation": {"converged": true, "steps": 9, "energy_change_ev": -0.111, "largest_force_left_ev_per_angstrom": 0.052}, "structure_from_the_learned_potential": {"cubic_cell_side_angstrom": 10.091, "positions_angstrom": {"Al": [[7.417, 0.584, 9.556], [1.806, 7.731, 3.442], [5.931, 5.506, 5.319], [3.229, 7.555, 0.629], [9.108, 7.684, 1.92], [10.02, 2.656, 4.35], [7.706, 4.664, 0.61], [3.184, 1.88, 2.44], [7.374, 3.727, 3.348], [5.366, 1.337, 4.422]], "N": [[0.14, 6.791, 3.043], [6.352, 2.215, 3.164], [2.36, 7.419, 9.118], [5.637, 7.289, 5.121], [9.899, 7.444, 8.2]], "O": [[6.396, 5.123, 3.659], [6.048, 1.148, 8.651], [3.415, 6.06, 1.554], [5.727, 9.428, 6.831], [0.624, 4.166, 3.727], [4.964, 7.889, 0.388], [8.064, 8.579, 5.541], [1.225, 2.339, 5.486], [1.221, 9.759, 9.623], [6.384, 5.839, 0.699], [7.526, 8.064, 2.5], [9.786, 9.336, 1.687], [2.37, 5.314, 7.53], [9.814, 5.217, 6.326], [1.174, 9.065, 4.406], [8.955, 6.768, 0.404], [5.468, 1.856, 6.065], [6.122, 9.822, 4.317], [2.168, 8.546, 1.686], [4.402, 1.744, 1.16], [8.841, 4.3, 9.407], [2.909, 3.962, 10.028], [1.861, 1.116, 1.491], [2.998, 3.613, 2.619], [4.682, 6.08, 8.608], [7.074, 7.004, 8.627], [8.633, 4.553, 2.189], [4.143, 5.31, 5.34], [1.241, 9.197, 7.07], [0.84, 2.994, 8.694], [6.668, 3.287, 0.8], [3.661, 1.163, 3.956], [3.601, 0.93, 7.605], [6.812, 0.657, 1.12], [2.027, 6.602, 4.947], [8.455, 3.508, 4.774], [8.714, 2.947, 7.207], [8.81, 1.595, 9.507], [3.648, 7.727, 3.656], [9.459, 1.451, 3.35], [1.045, 4.936, 1.286], [3.548, 7.594, 6.692], [8.131, 9.135, 9.443], [7.071, 4.932, 6.461]], "Si": [[5.24, 0.838, 7.309], [1.127, 8.502, 8.51], [6.442, 8.717, 5.532], [3.821, 6.994, 5.162], [9.31, 2.851, 8.711], [8.501, 7.635, 9.128], [8.5, 4.255, 6.267], [1.154, 9.771, 1.189], [5.982, 2.027, 1.501], [5.786, 6.752, 9.578], [2.714, 4.601, 1.386], [3.295, 6.589, 7.938], [0.062, 5.177, 2.611]], "Y": [[2.22, 0.424, 5.624], [2.021, 4.473, 5.533], [7.936, 0.126, 2.986], [5.669, 7.007, 2.646], [0.758, 5.348, 9.068], [2.664, 1.908, 9.39], [10.043, 7.673, 5.778]]}}, "structure_relaxed_by_dft": {"cubic_cell_side_angstrom": 10.091, "positions_angstrom": {"Al": [[7.435, 0.594, 9.537], [1.798, 7.701, 3.46], [5.963, 5.536, 5.349], [3.209, 7.535, 0.638], [9.095, 7.678, 1.927], [10.041, 2.641, 4.323], [7.715, 4.683, 0.594], [3.196, 1.864, 2.437], [7.393, 3.728, 3.381], [5.389, 1.342, 4.4]], "N": [[0.142, 6.786, 3.03], [6.359, 2.233, 3.132], [2.349, 7.416, 9.114], [5.624, 7.308, 5.119], [9.883, 7.441, 8.217]], "O": [[6.416, 5.128, 3.687], [6.12, 1.202, 8.588], [3.368, 6.039, 1.565], [5.687, 9.455, 6.814], [0.631, 4.178, 3.74], [4.943, 7.881, 0.418], [8.051, 8.528, 5.647], [1.24, 2.306, 5.458], [1.191, 9.755, 9.636], [6.374, 5.847, 0.714], [7.531, 8.077, 2.536], [9.782, 9.325, 1.711], [2.4, 5.313, 7.521], [9.871, 5.138, 6.413], [1.172, 9.054, 4.418], [8.91, 6.759, 0.416], [5.428, 1.881, 6.038], [6.202, 9.853, 4.337], [2.152, 8.532, 1.687], [4.394, 1.78, 1.131], [8.857, 4.298, 9.394], [2.908, 3.96, 10.012], [1.867, 1.102, 1.489], [2.976, 3.593, 2.611], [4.674, 6.099, 8.611], [7.043, 7.037, 8.638], [8.617, 4.557, 2.198], [4.169, 5.305, 5.329], [1.244, 9.207, 7.09], [0.828, 2.984, 8.644], [6.669, 3.301, 0.725], [3.675, 1.134, 3.941], [3.615, 0.964, 7.639], [6.775, 0.677, 1.079], [2.032, 6.57, 4.941], [8.483, 3.487, 4.796], [8.663, 2.894, 7.23], [8.843, 1.596, 9.554], [3.64, 7.735, 3.664], [9.476, 1.499, 3.258], [1.017, 4.901, 1.27], [3.527, 7.6, 6.67], [8.143, 9.139, 9.471], [7.137, 4.976, 6.463]], "Si": [[5.246, 0.874, 7.297], [1.109, 8.502, 8.522], [6.442, 8.726, 5.548], [3.818, 6.974, 5.152], [9.298, 2.836, 8.717], [8.482, 7.638, 9.141], [8.526, 4.216, 6.293], [1.145, 9.761, 1.199], [5.984, 2.066, 1.465], [5.771, 6.758, 9.602], [2.68, 4.58, 1.375], [3.295, 6.606, 7.923], [0.056, 5.169, 2.611]], "Y": [[2.249, 0.394, 5.627], [2.042, 4.46, 5.525], [7.925, 0.182, 2.922], [5.691, 7.016, 2.679], [0.756, 5.338, 9.009], [2.632, 1.91, 9.392], [10.023, 7.667, 5.796]]}}, "run_times": ["a learned potential's quench at 7 K/ps in LAMMPS, 4 melts to a run, 4 runs (401 atoms): 2,898 to 6,340 s each on 4 vCPUs (AMD EPYC).", "a learned potential's quench of 6 small cells in LAMMPS (81 atoms): 356 s on 4 vCPUs (AMD EPYC).", "r²SCAN relaxation, 6 runs (79 to 81 atoms): 26 to 71 s each on 16 vCPUs (Intel Xeon).", "r²SCAN single point, 6 runs (79 to 81 atoms): 6 to 17 s each on 16 vCPUs (Intel Xeon).", "HSE06 single point, 6 runs (79 to 81 atoms): 16 to 30 s each on 16 vCPUs (Intel Xeon)."]}